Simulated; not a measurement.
{"formula": "Mn4Pt15Sn", "space_group": "P4/mmm", "property": "Bader charges", "method": {"name": "r²SCAN, with Bader's analysis of the density", "program": "our DFT code", "known_error": "In our tests on over 100 crystals, our DFT code's and VASP's mean charges of an element differed by 0.01 e in the median, and by about 0.3 e at most, in perchlorates, where our DFT code's match a calculation with all the electrons."}, "notes": ["Sites are numbered by element in the order of the structure's list, and are given only where an element's atoms differ by 0.05 e or more.", "A Bader charge is not an oxidation state: in a salt it's usually smaller, and in an alloy it also counts how the atoms share the space.", "Our own script averages the atoms' charges, and gives any maximum of the density on a bond between two like atoms of a non-metal or metalloid to those atoms.", "Electrons between the atoms, as in an electride, count as an atom's unless the density has a maximum there.", "The values leave out spin–orbit coupling.", "The remaining notes are on the crystal's structure and ground state.", "r²SCAN can give a metal moments that are too large, or that the real one lacks, and can choose the wrong order."], "caution": "The crystal's structure or ground state is in some doubt; see the notes after the results.", "values": {"mean_charges_e": {"Mn": 1.13, "Pt": -0.38, "Sn": 1.24}, "charges_of_unlike_sites_e": {"Pt1": -0.49, "Pt2": -0.38, "Pt3": -0.35, "Pt4": -0.37, "Pt5": -0.39, "Pt6": -0.38}, "mean_basin_volumes_Å3": {"Mn": 9.6, "Pt": 16.9, "Sn": 13.3}}, "structure": {"cell": {"a": 3.932, "c": 19.696}, "sites": [["Mn", "2g", 0, 0, 0.2044], ["Mn", "2g", 0, 0, 0.4014], ["Pt", "1c", 0.5, 0.5, 0], ["Pt", "2e", 0, 0.5, 0.5], ["Pt", "2h", 0.5, 0.5, 0.2037], ["Pt", "2h", 0.5, 0.5, 0.4014], ["Pt", "4i", 0, 0.5, 0.1054], ["Pt", "4i", 0, 0.5, 0.3028], ["Sn", "1a", 0, 0, 0]], "relaxed_in": "r²SCAN", "starting_structure": "a guess, made by putting other elements into another crystal's structure, and relaxing or resizing it with learned potentials"}, "ground_state": {"method": "r²SCAN", "program": "our DFT code", "energy_above_hull_meV_per_atom": 6, "magnetic_order": "ferromagnetic", "kind_of_order_is_decided_in_this_method": false}, "notes_on_the_results": {"notes": ["The remaining notes are on the crystal's structure and ground state.", "The magnetic order is undecided, since the lowest states are too close to rank with confidence."]}, "run_times": {"this_property": ["Our DFT code, r²SCAN single point with Bader charges (20 atoms, 784 k-points, spin-polarised): 4.3 min on 16 vCPUs (Intel Xeon)."]}}